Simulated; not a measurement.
{"material": "P6₃/mmc Ti₂InN(0001) on Fm-3m PbSe(100)", "family": "metals on semiconductors and insulators", "design": {"substrate": "PbSe", "film": "Ti2InN", "fit": 1}, "method": "One abrupt interface between two stoichiometric slabs in vacuum, at 0 K, with the film strained to the substrate. Indices are on the axes of each space group's standard setting. Each crystal was relaxed beforehand in r²SCAN+rVV10 in VASP. The learned potential PET-MAD ranked its faces and endings, and with D3 chose the arrangement, and but for magnetic metals and some other magnets set the film's thinning and inner displacements and each slab's far face, which DFT holds as they are. r²SCAN+rVV10 in our DFT code (PAW, 480 eV, dipole correction) relaxed up to 6 Å on each side of the interface, and the same atoms of each slab alone, for up to three pairs of endings. The values are those of the pair with the highest work of separation less the cost of its two cuts, which is the potential's less what the bare slabs gain in DFT. Band edges are those of the unstrained bulk crystals in HSE06, plus any spin–orbit shift, lined up by the atoms' potentials in each slab's middle, and followed to the interface along any field there. The spin–orbit shifts of PbSe are HSE06's own, on that build. They're how far the whole zone's edges move, against the mean potential, when the coupling is turned on.", "check_against_measurements": {"summary": "The barriers were compared with published measurements on 249 pairs, whatever face was measured and with a pair's two barriers related by its measured gap, and were 0.45 eV off for electrons and 0.53 for holes (root mean square), with the largest misses on wide gaps. Their differences between two substrates under one metal beat predicting none, though for electrons only narrowly without the gaps of over 5 eV, but those between two metals on one substrate didn't: they were 0.44 eV off against 0.38, though 70% of those measured at 0.2 eV or more had the right sign. The works were compared with those of 62 pairs, mostly from liquid drops on ceramics or glass and then raised by 28% (the median by which the solid metals' calculated surface energies exceed their liquids' measured surface tensions), and were 0.76 J/m² too high on average, most of all on nitrides, SiC and diamond, and their differences were worse than predicting none (1.04 against 0.54 J/m²). The dipole is unchecked. Where two metals' barriers were calculated to differ by 0.65 eV or more, the measured difference was typically a third of that, so a ranking of metals is the calculation's, and may not hold in real contacts. The 25 electron barriers that were calculated at 0.6 eV or less, with 1.5 eV or more for holes, were 0.5 eV too low on average. About a fifth of the library was added after this comparison: most of its magnets, ordered alloys and semimetals, every crystal of over 24 atoms, and those with Pr, Nd or a noble gas. Eleven electron barriers with those metals, seven of them Cr's, were then 0.77 eV off, or 0.43 without Cr on BN, which was 2.2 eV too low. Three more were stopped unfinished.", "properties": {"electron barrier": {"bar": "missed, with an error in a change of substrate of 0.63 eV, against a bar of 0.40 and 1.31 for predicting no change", "least_change_taken_as_resolved": "0.65 eV"}, "hole barrier": {"bar": "missed, with an error in a change of substrate of 0.80 eV, against a bar of 0.40 and 1.71 for predicting no change", "least_change_taken_as_resolved": "0.8 eV"}}, "failed": {"a barrier's change between two metals on one substrate": "an error of 0.44 eV, against a bar of 0.40 and 0.38 for predicting no change", "work of separation": "an error in a change of 1.04 J/m², against a bar of 0.45 and 0.54 for predicting no change"}}, "known_limit": "Against measurements of liquid metals on crystals with a gap, this method's works of separation did worse than predicting no change. They are those of ideal, clean faces, and can be many times the measured ones, above all on diamond, SiC and nitrides. Our DFT code often warns that a k-mesh, which is shifted off Γ, lacks the crystal's symmetry. For 107 bulk crystals with that warning, the HSE06 gaps were within 0.1 eV of VASP's. Its effect on the slabs is untested.", "warnings": ["Nothing tests how far the two crystals would react in time, or whether this interface could be grown. Other faces, endings or oxygen contents can give very different values."], "caution": "Some of these results are doubtful; see the notes after them.", "substrate": {"formula": "PbSe", "space_group": "Fm-3m", "lattice_lengths_A": [6.145, 6.145, 6.145], "face": "(100)", "cells_in_the_ending": 1, "outer_planes_before_relaxing": "PbSe, PbSe at 3.1 Å", "on_the_relaxed_bare_face": "each element's outermost atom lies at a depth of 0.0 Å for Se and 0.1 Å for Pb", "hse06_gap_eV": 0.15, "r2scan_rvv10_gap_without_spin_orbit_coupling_eV": 0.57, "spin_orbit_coupling_included": true, "bare_ionisation_energy_eV": 4.51, "bare_electron_affinity_eV": 4.36}, "film": {"formula": "Ti2InN", "space_group": "P6_3/mmc", "lattice_lengths_A": [3.065, 3.065, 13.999], "face": "(0001)", "cells_in_the_ending": 1, "outer_planes_before_relaxing": "Ti, N at 1.1 Å, Ti at 2.2 Å", "on_the_relaxed_bare_face": "each element's outermost atom lies at a depth of 0.0 Å for Ti, 1.1 Å for N and 4.6 Å for In", "note": "The lattice lengths are the unstrained crystal's, and the bare levels the strained film's.", "bare_work_function_eV": 4.82}, "fit": "12 cells of Ti₂InN(0001) on 5 of PbSe(100), with [11-20] along [001], in 94.4 Å² and 176 atoms; the film is strained by +0.2% and −3.5% in the plane and +1.2% along its normal", "values": {"electron_barrier_eV": 0.04, "hole_barrier_eV": 0.12, "work_of_separation_J_per_m2": 2.93, "shortest_distance_across_A": 2.47, "interface_dipole_eV": 0.43}, "standard_errors": {"electron_barrier_eV": 0.2, "hole_barrier_eV": 0.2, "interface_dipole_eV": 0.2}, "definitions": {"electron_barrier_eV": "The substrate's conduction edge less the Fermi level.", "hole_barrier_eV": "The Fermi level less the substrate's valence edge.", "work_of_separation_J_per_m2": "The energy to part the interface into two relaxed slabs, with the film still strained.", "shortest_distance_across_A": "The shortest distance between an atom of the substrate and one of the film.", "interface_dipole_eV": "How far joining raises the film's levels against the substrate's, from where a common vacuum level puts them.", "standard_errors": "Rough allowances for tied endings, a field in a slab, charge in r²SCAN's bands or a semimetal's gap on the k-mesh. They aren't statistical, and leave out the method's own error."}, "search": ["the learned potential PET-MAD, with D3's dispersion, relaxed 32 placings of 2 pairs of endings, and has a work of separation of 3.38 J/m² for this one", "PbSe ends, before relaxing and in one cell of its face, in PbSe, PbSe at 3.1 Å", "Ti₂InN ends, before relaxing and in one cell of its face, in Ti, N at 1.1 Å, Ti at 2.2 Å"], "other_endings": [], "bonding": "shortest distance across 2.47 Å (Ti–Se, the film's atom first); contacts within 1.17 times their covalent radii and 0.7 Å of both atoms' shortest: Ti–Se 15.9 per nm² at 2.47–2.73 Å, Ti–Pb 12.7 per nm² at 2.99–3.20 Å", "structure": {"cell_A": [[4.345, 4.345, 0.0], [-13.036, 8.69, 0.0], [0.0, 0.0, 50.4]], "symbols": "Pb Se Pb Se Pb Se Pb Se Pb Se Pb Se Pb Se Pb Se Pb Se Pb Se Pb Se Pb Se Pb Se Pb Se Pb Se Pb Se Pb Se Pb Se Pb Se Pb Se Pb Se Pb Se Pb Se Pb Se Pb Se Pb Se Pb Se Pb Se Pb Se Pb Se Pb Se Pb Se Pb Se Pb Se Pb Se Pb Se Pb Se Pb Se Pb Se Pb Se In Ti N Ti In Ti N Ti In Ti N Ti In Ti N Ti In Ti N Ti In Ti N Ti In Ti N Ti In Ti N Ti In Ti N Ti In Ti N Ti In Ti N Ti In Ti N Ti In Ti N Ti In Ti N Ti In Ti N Ti In Ti N Ti In Ti N Ti In Ti N Ti In Ti N Ti In Ti N Ti In Ti N Ti In Ti N Ti In Ti N Ti In Ti N Ti", "substrate_atoms": 80, "positions_from_the_learned_potential_A": [[-6.52, 10.86, 7.29], [-8.69, 8.68, 7.27], [-8.69, 8.69, 10.16], [-6.52, 10.86, 10.17], [-6.52, 10.86, 13.37], [-8.69, 8.69, 13.37], [-8.69, 8.69, 16.44], [-6.52, 10.86, 16.44], [-6.52, 10.86, 19.52], [-8.69, 8.69, 19.52], [-8.69, 8.69, 22.59], [-6.52, 10.86, 22.59], [-6.54, 10.84, 25.58], [-8.7, 8.72, 25.53], [-9.63, 10.65, 28.88], [-12.0, 8.75, 29.49], [-2.18, 6.52, 7.29], [-4.35, 4.34, 7.27], [-4.35, 4.34, 10.16], [-2.18, 6.51, 10.17], [-2.17, 6.52, 13.37], [-4.35, 4.35, 13.37], [-4.35, 4.35, 16.44], [-2.17, 6.52, 16.44], [-2.17, 6.52, 19.52], [-4.35, 4.35, 19.52], [-4.35, 4.35, 22.59], [-2.17, 6.52, 22.59], [-2.18, 6.52, 25.56], [-4.36, 4.37, 25.52], [-5.33, 6.37, 28.78], [-3.09, 8.41, 29.44], [-6.52, 6.52, 7.29], [-4.35, 8.68, 7.27], [-4.35, 8.69, 10.16], [-6.52, 6.51, 10.17], [-6.52, 6.52, 13.37], [-4.35, 8.69, 13.37], [-4.35, 8.69, 16.44], [-6.52, 6.52, 16.44], [-6.52, 6.52, 19.52], [-4.35, 8.69, 19.52], [-4.35, 8.69, 22.59], [-6.52, 6.52, 22.59], [-6.52, 6.52, 25.59], [-4.38, 8.7, 25.53], [-6.36, 9.65, 28.87], [-8.39, 7.25, 29.52], [2.17, 2.17, 7.29], [-8.69, 13.03, 7.27], [4.34, 4.34, 10.16], [2.17, 2.17, 10.17], [2.17, 2.17, 13.37], [0.0, 0.0, 13.37], [0.0, 0.0, 16.44], [2.17, 2.17, 16.44], [2.17, 2.17, 19.52], [0.0, 0.0, 19.52], [0.0, 0.0, 22.59], [2.17, 2.17, 22.59], [-10.83, 10.88, 25.6], [4.3, 4.33, 25.53], [2.34, 5.25, 28.81], [0.0, 3.28, 29.44], [-2.18, 2.17, 7.29], [-0.0, 4.34, 7.27], [-0.0, 4.34, 10.16], [-2.18, 2.17, 10.17], [-2.17, 2.17, 13.37], [-0.0, 4.35, 13.37], [-0.0, 4.35, 16.44], [-2.17, 2.17, 16.44], [-2.17, 2.17, 19.52], [-0.0, 4.35, 19.52], [-0.0, 4.35, 22.59], [-2.17, 2.17, 22.59], [-2.21, 2.13, 25.59], [0.03, 4.41, 25.54], [-2.13, 5.42, 28.8], [-4.22, 3.17, 29.45], [3.48, 4.12, 43.13], [-0.39, 1.47, 40.66], [2.27, 5.33, 39.53], [3.48, 4.11, 38.4], [-0.37, 1.46, 36.03], [3.48, 4.12, 33.7], [2.31, 5.31, 32.59], [-0.34, 1.46, 31.35], [1.31, 1.94, 43.13], [1.79, 3.64, 40.66], [0.1, 3.15, 39.53], [1.31, 1.94, 38.4], [1.8, 3.63, 36.03], [1.3, 1.96, 33.7], [0.11, 3.14, 32.59], [1.79, 3.63, 31.37], [-11.0, 7.74, 43.13], [-10.52, 9.43, 40.66], [-12.21, 8.95, 39.53], [-11.0, 7.73, 38.4], [-10.51, 9.42, 36.03], [-11.0, 7.73, 33.7], [-12.22, 8.95, 32.62], [-10.55, 9.46, 31.48], [-5.93, 9.19, 43.13], [-9.8, 6.54, 40.66], [-7.14, 10.4, 39.53], [-5.93, 9.18, 38.4], [-5.44, 10.87, 36.03], [-5.92, 9.15, 33.67], [-7.15, 10.4, 32.61], [-5.48, 10.88, 31.48], [-8.83, 9.91, 43.13], [-8.35, 11.6, 40.66], [-10.04, 11.12, 39.53], [-8.83, 9.91, 38.4], [-8.34, 11.59, 36.03], [-8.83, 9.9, 33.7], [-10.04, 11.13, 32.6], [-8.36, 11.6, 31.43], [-8.11, 7.01, 43.13], [-7.63, 8.71, 40.66], [-9.32, 8.22, 39.53], [-8.1, 7.01, 38.4], [-7.62, 8.7, 36.03], [-8.09, 7.0, 33.66], [-9.33, 8.23, 32.58], [-7.67, 8.76, 31.42], [-3.04, 8.46, 43.13], [-6.9, 5.81, 40.66], [-4.25, 9.67, 39.53], [-3.03, 8.46, 38.4], [-6.89, 5.8, 36.03], [-3.03, 8.45, 33.61], [-4.25, 9.67, 32.51], [-6.93, 5.82, 31.33], [-5.21, 6.29, 43.13], [-4.73, 7.98, 40.66], [-6.42, 7.5, 39.53], [-5.21, 6.29, 38.4], [-4.72, 7.97, 36.03], [-5.2, 6.27, 33.61], [-6.44, 7.5, 32.5], [-4.77, 7.99, 31.34], [-4.49, 3.39, 43.13], [-4.01, 5.09, 40.66], [-5.69, 4.6, 39.53], [-4.48, 3.39, 38.4], [-4.0, 5.08, 36.03], [-4.49, 3.4, 33.64], [-5.7, 4.59, 32.45], [-3.98, 5.06, 31.31], [0.58, 4.84, 43.13], [-3.28, 2.19, 40.66], [-0.62, 6.05, 39.53], [0.59, 4.84, 38.4], [1.07, 6.52, 36.03], [0.58, 4.84, 33.69], [-0.61, 6.05, 32.53], [-3.21, 2.15, 31.47], [-2.31, 5.57, 43.13], [-1.83, 7.26, 40.66], [-3.52, 6.77, 39.53], [-2.31, 5.56, 38.4], [-1.82, 7.25, 36.03], [-2.32, 5.57, 33.64], [-3.52, 6.77, 32.45], [-1.81, 7.21, 31.32], [-1.59, 2.67, 43.13], [-1.11, 4.36, 40.66], [-2.8, 3.88, 39.53], [-1.59, 2.66, 38.4], [-1.1, 4.35, 36.03], [-1.59, 2.68, 33.69], [-2.79, 3.87, 32.53], [-1.08, 4.35, 31.45]], "relaxed_positions_A": [[-6.52, 10.86, 7.29], [-8.69, 8.68, 7.27], [-8.69, 8.69, 10.16], [-6.52, 10.86, 10.17], [-6.52, 10.86, 13.37], [-8.69, 8.69, 13.37], [-8.69, 8.69, 16.44], [-6.52, 10.86, 16.44], [-6.52, 10.86, 19.52], [-8.69, 8.69, 19.52], [-8.69, 8.69, 22.59], [-6.52, 10.86, 22.59], [-6.53, 10.89, 25.55], [-8.7, 8.69, 25.57], [-9.61, 10.64, 28.84], [-12.01, 8.76, 29.45], [-2.18, 6.52, 7.29], [-4.35, 4.34, 7.27], [-4.35, 4.34, 10.16], [-2.18, 6.51, 10.17], [-2.17, 6.52, 13.37], [-4.35, 4.35, 13.37], [-4.35, 4.35, 16.44], [-2.17, 6.52, 16.44], [-2.17, 6.52, 19.52], [-4.35, 4.35, 19.52], [-4.35, 4.35, 22.59], [-2.17, 6.52, 22.59], [-2.16, 6.58, 25.51], [-4.34, 4.36, 25.56], [-5.33, 6.39, 28.75], [-3.07, 8.38, 29.42], [-6.52, 6.52, 7.29], [-4.35, 8.68, 7.27], [-4.35, 8.69, 10.16], [-6.52, 6.51, 10.17], [-6.52, 6.52, 13.37], [-4.35, 8.69, 13.37], [-4.35, 8.69, 16.44], [-6.52, 6.52, 16.44], [-6.52, 6.52, 19.52], [-4.35, 8.69, 19.52], [-4.35, 8.69, 22.59], [-6.52, 6.52, 22.59], [-6.55, 6.53, 25.54], [-4.34, 8.7, 25.56], [-6.35, 9.56, 28.8], [-8.4, 7.22, 29.46], [2.17, 2.17, 7.29], [-8.69, 13.03, 7.27], [4.34, 4.34, 10.16], [2.17, 2.17, 10.17], [2.17, 2.17, 13.37], [0.0, 0.0, 13.37], [0.0, 0.0, 16.44], [2.17, 2.17, 16.44], [2.17, 2.17, 19.52], [0.0, 0.0, 19.52], [0.0, 0.0, 22.59], [2.17, 2.17, 22.59], [-10.88, 10.88, 25.55], [4.34, 4.35, 25.56], [2.36, 5.23, 28.76], [-0.0, 3.31, 29.42], [-2.18, 2.17, 7.29], [-0.0, 4.34, 7.27], [-0.0, 4.34, 10.16], [-2.18, 2.17, 10.17], [-2.17, 2.17, 13.37], [0.0, 4.35, 13.37], [0.0, 4.35, 16.44], [-2.17, 2.17, 16.44], [-2.17, 2.17, 19.52], [0.0, 4.35, 19.52], [0.0, 4.35, 22.59], [-2.17, 2.17, 22.59], [-2.19, 2.19, 25.54], [0.02, 4.38, 25.58], [-2.18, 5.43, 28.74], [-4.22, 3.16, 29.42], [3.49, 4.1, 43.16], [-0.38, 1.45, 40.69], [2.28, 5.31, 39.56], [3.49, 4.1, 38.43], [-0.37, 1.44, 36.06], [3.48, 4.11, 33.67], [2.3, 5.3, 32.58], [-0.35, 1.46, 31.34], [1.31, 1.93, 43.16], [1.79, 3.62, 40.69], [0.1, 3.14, 39.56], [1.32, 1.92, 38.43], [1.8, 3.61, 36.06], [1.3, 1.94, 33.69], [0.11, 3.15, 32.59], [1.78, 3.63, 31.38], [-11.0, 7.72, 43.16], [-10.52, 9.42, 40.69], [-12.21, 8.93, 39.56], [-11.0, 7.72, 38.43], [-10.51, 9.4, 36.06], [-11.0, 7.72, 33.7], [-12.22, 8.94, 32.59], [-10.56, 9.45, 31.45], [-5.93, 9.17, 43.16], [-9.8, 6.52, 40.69], [-7.14, 10.38, 39.56], [-5.93, 9.17, 38.43], [-5.44, 10.85, 36.06], [-5.93, 9.16, 33.65], [-7.17, 10.4, 32.57], [-5.51, 10.9, 31.44], [-8.83, 9.89, 43.16], [-8.35, 11.59, 40.69], [-10.03, 11.1, 39.56], [-8.82, 9.89, 38.43], [-8.34, 11.58, 36.06], [-8.83, 9.89, 33.68], [-10.05, 11.12, 32.58], [-8.37, 11.59, 31.39], [-8.1, 7.0, 43.16], [-7.62, 8.69, 40.69], [-9.31, 8.21, 39.56], [-8.1, 6.99, 38.43], [-7.61, 8.68, 36.06], [-8.1, 7.0, 33.65], [-9.34, 8.22, 32.55], [-7.68, 8.76, 31.37], [-3.03, 8.44, 43.16], [-6.9, 5.79, 40.69], [-4.24, 9.65, 39.56], [-3.03, 8.44, 38.43], [-6.89, 5.78, 36.06], [-3.04, 8.45, 33.61], [-4.27, 9.67, 32.48], [-6.95, 5.82, 31.31], [-5.21, 6.27, 43.16], [-4.73, 7.97, 40.69], [-6.41, 7.48, 39.56], [-5.2, 6.27, 38.43], [-4.71, 7.96, 36.06], [-5.22, 6.28, 33.61], [-6.45, 7.5, 32.48], [-4.76, 7.98, 31.33], [-4.48, 3.38, 43.16], [-4.0, 5.07, 40.69], [-5.69, 4.58, 39.56], [-4.48, 3.37, 38.43], [-3.99, 5.06, 36.06], [-4.5, 3.4, 33.65], [-5.7, 4.59, 32.46], [-4.0, 5.05, 31.32], [0.59, 4.82, 43.16], [-3.28, 2.17, 40.69], [-0.62, 6.03, 39.56], [0.59, 4.82, 38.43], [1.08, 6.51, 36.06], [0.58, 4.84, 33.69], [-0.6, 6.05, 32.53], [-3.23, 2.16, 31.45], [-2.31, 5.55, 43.16], [-1.83, 7.24, 40.69], [-3.52, 6.76, 39.56], [-2.3, 5.54, 38.43], [-1.82, 7.23, 36.06], [-2.32, 5.57, 33.64], [-3.54, 6.76, 32.46], [-1.81, 7.23, 31.32], [-1.58, 2.65, 43.16], [-1.1, 4.35, 40.69], [-2.79, 3.86, 39.56], [-1.58, 2.65, 38.43], [-1.09, 4.34, 36.06], [-1.59, 2.67, 33.69], [-2.79, 3.87, 32.52], [-1.09, 4.36, 31.43]], "largest_force_eV_per_A": 0.019}, "notes_on_the_results": {"warnings": ["Spin–orbit coupling may close or invert PbSe's gap, so its edges may be out by a few tenths of an eV.", "The Fermi level has reached r²SCAN's own valence band, whose carriers hold it back, so the barriers are less sure. The edges are read just behind the relaxed atoms.", "The joined cell has rearranged, moving an atom of Se in PbSe by 2.6 Å, and another search could end elsewhere.", "The comparison with measurements had no search of the whole zone, and took every spin–orbit shift from r²SCAN, so it doesn't test how the edges of PbSe are found here."]}, "run_times": ["structure search with the learned potential PET-MAD and D3 (176 atoms): 288 s on 16 vCPUs (AMD EPYC).", "r²SCAN+rVV10 potentials and edges of a bulk crystal in our DFT code (2 atoms): 4 s on 16 vCPUs (AMD EPYC).", "HSE06 band edges of a bulk crystal in our DFT code (2 atoms): 6 s on 16 vCPUs (AMD EPYC).", "r²SCAN+rVV10 relaxation of a slab in our DFT code, 3 runs (80 to 176 atoms): 90 to 915 s each on 16 vCPUs (AMD EPYC).", "r²SCAN+rVV10 single point of a slab in our DFT code (176 atoms): 311 s on 60 vCPUs (AMD EPYC).", "r²SCAN+rVV10 single point of a slab in our DFT code, 2 runs (80 to 96 atoms): 33 to 58 s each on 16 vCPUs (AMD EPYC).", "HSE06 band edges of PbSe, at listed points and over the zone, in our DFT code (2 atoms): 9 s on 16 vCPUs (Intel Xeon).", "HSE06 band edges of PbSe over the zone, without and with spin–orbit coupling, each started from r²SCAN, in our DFT code (2 atoms): 41 s on 16 vCPUs (Intel Xeon)."]}